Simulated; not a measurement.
{"formula": "La4Pd2Sn5", "space_group": "C2/m", "property": "orbital make-up of the electronic states", "method": {"name": "r²SCAN, with Löwdin's projections of the states", "program": "our DFT code", "known_error": "In our tests on 61 crystals, our DFT code and VASP agreed within 0.05 eV on a centre and 1 point on a share nine times in ten, but another choice of orbitals often changes a share by 10 to 60% of itself, and typically moves a centre by 0.1 eV, or by 0.3 for an early metal's d and 0.7 for a metal's p."}, "notes": ["Our DFT code projects the states on free atoms' orbitals, made orthogonal by Löwdin's method, and our own script averages over energy, so counts and shares are approximate.", "A shell's centre is the mean energy of the middle 80% of its filled states, over all its element's atoms, and its marks are the means around their 10% and 90% points. Its count includes its share of the bonds, so a formally empty shell has one too.", "Energies are from the Fermi level, and states are counted down to −12 eV, or −17 for La 5d, Sn 5s and Sn 5p. A shell may have gaps between its marks, so its centre is a mean and needn't be a level. Weight in a distant band can pull a mark far out, and the centre too.", "Densities of states are of both spins, and are converged to about 5%, except beside narrow peaks and in dips. Those at the Fermi level are averaged over about 0.1 eV, so beside a steep edge they take in its tail.", "The rest of the states lies in shells that aren't named, such as most elements' outer s, or in no orbital, as between the atoms. Most metals' empty p shells aren't projected on, so their neighbours' counts and shares take in part of that weight.", "The d shell of La is wide enough to take in part of the neighbours' states, so its weight in the filled states and at the Fermi level can be too high.", "The f shell of La is empty in the free atom, so its count is mixed in from other states, and its weight in the filled states and at the Fermi level depends much on the projection.", "These states are calculated without spin–orbit coupling, which would split Sn 5p."], "values": {"filled_shells": {"La 5d": {"electrons_per_atom": 2.1, "centre_eV": -1.98, "lower_mark_eV": -6.4, "upper_mark_eV": -0.4}, "La 4f": {"electrons_per_atom": 0.1, "centre_eV": -1.45, "lower_mark_eV": -4.5, "upper_mark_eV": -0.2}, "Pd 4d": {"electrons_per_atom": 9.3, "centre_eV": -3.31, "lower_mark_eV": -4.4, "upper_mark_eV": -1.8}, "Sn 5s": {"electrons_per_atom": 1.4, "centre_eV": -7.32, "lower_mark_eV": -8.8, "upper_mark_eV": -3.6}, "Sn 5p": {"electrons_per_atom": 2.7, "centre_eV": -2.22, "lower_mark_eV": -4.9, "upper_mark_eV": -0.6}}, "states_at_the_fermi_level_per_eV_per_atom": 0.5, "mean_states_per_eV_per_atom_in_ranges_from_the_fermi_level": {"−1.5 to 0 eV": 0.74, "−0.3 to 0 eV": 0.47, "0 to 0.3 eV": 0.42, "0 to 1.5 eV": 0.59}, "shares_at_the_fermi_level_percent": {"La 5d": 47, "Sn 5p": 31, "Pd 4d": 8, "La 4f": 6, "Sn 5s": 3, "the rest": 5}, "states_at_the_fermi_level_per_eV_per_atom_of_its_element": {"La 5d": 0.64, "La 4f": 0.078, "Pd 4d": 0.23, "Sn 5s": 0.032, "Sn 5p": 0.34}}, "structure": {"cell": {"a": 14.734, "b": 4.703, "c": 11.284, "beta": 129.23}, "sites": [["La", "4i", 0.0647, 0, 0.7249], ["La", "4i", 0.3317, 0, 0.7147], ["Pd", "4i", 0.2333, 0, 0.1392], ["Sn", "2a", 0, 0, 0], ["Sn", "4i", 0.3566, 0, 0.0273], ["Sn", "4i", 0.3785, 0, 0.452]], "relaxed_in": "r²SCAN", "starting_structure": "a guess, made by putting other elements into another crystal's structure, and relaxing or resizing it with learned potentials"}, "ground_state": {"method": "r²SCAN", "program": "our DFT code", "energy_above_hull_meV_per_atom": 0, "magnetic_order": "none"}, "notes_on_the_results": {"notes": ["Within 1.5 eV of the Fermi level the density of states, per eV and atom and averaged over about 0.1 eV, is highest (1.11) at the upper end of that range. Within 1.5 eV of the Fermi level it is lowest (0.33) at +0.30 eV."]}, "run_times": {"this_property": ["Our DFT code, r²SCAN single point with density of states (11 atoms, 8×8×8 k-mesh, 15×15×15 k-mesh for the density of states): 2.2 min on 16 vCPUs (AMD EPYC)."]}}